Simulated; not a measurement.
{"material": "P4₂/mnm PbO₂(101) on Fdd2 Sr₃P₄(010)", "family": "junctions of semiconductors and insulators", "design": {"substrate": "Sr3P4", "film": "PbO2", "fit": 1}, "method": "Our DFT code. r²SCAN+rVV10 with PAW at 480 eV and a dipole correction, on two stoichiometric slabs that meet at one interface, in vacuum. A metal's slab is about 12 Å thick, and another's about 18 to 22 Å, or less in the densest crystals. The learned potential PET-MAD, with D3, thins the strained film, relaxes each slab's far face, and searches the placings of a few stored endings. It moves a magnetic metal, and some other magnets, only as a whole, and those thin as a usual metal does. For up to three pairs of endings, DFT then relaxes up to 6 Å on each side of the interface, with the rest of the film rigid, and the same atoms of each slab alone. The values are those of the pair with the highest work of separation less the cost of its two cuts, which is the potential's less what the bare slabs gain in DFT. Band edges are the unstrained bulk crystals' in HSE06, plus spin–orbit shifts from r²SCAN in VASP where an element is as heavy as Cu (in a magnet, only with Se, Br, Te or I). They are lined up by the atoms' potentials in each slab's middle, and followed to the interface along any field there. Where a metal's carriers enter r²SCAN's own bands, they are read just behind the relaxed atoms. The crystals were relaxed once beforehand in VASP's r²SCAN+rVV10, and PET-MAD ranked their faces.", "check_against_measurements": {"summary": "The valence offsets were compared with published measurements on 103 pairs, whatever face was measured, and the conduction offsets on 40, many of them derived from measured gaps. They were 0.91 and 0.93 eV off (root mean square). Half of the valence offsets were within 0.38 eV, but 19 missed by over 1 eV, and the worst by 3.9 eV. Sorted afterwards, those with a face that is said to be made neutral by a partly filled plane, or with a warning of a field, did no better than predicting no change, and those with a gap of over 6 eV were about 1.2 eV off. The work and the dipole are unchecked. About a fifth of the library was added after this comparison: most of its magnets, ordered alloys and semimetals, every crystal of over 24 atoms, and those with Pr, Nd or a noble gas.", "properties": {"valence offset": {"bar": "missed, with a mean error in a change of 0.92 eV, against a bar of 0.35 and 1.76 for predicting no change", "least_change_taken_as_resolved": "0.95 eV"}, "conduction offset": {"bar": "missed, with a mean error in a change of 0.70 eV, against a bar of 0.35 and 1.42 for predicting no change", "least_change_taken_as_resolved": "0.95 eV"}}}, "known_limit": "Our DFT code often warns that a k-mesh, which is shifted off Γ, lacks the crystal's symmetry. For 107 bulk crystals with that warning, the HSE06 gaps were within 0.1 eV of VASP's. Its effect on the slabs is untested.", "no_result": "PbO₂ has no gap in HSE06 with spin–orbit coupling.", "run_times": ["r²SCAN+rVV10 potentials and edges of a bulk crystal in our DFT code, 2 runs (6 to 14 atoms): 8 to 19 s each on 16 vCPUs (AMD EPYC, Intel Xeon).", "HSE06 band edges of a bulk crystal in our DFT code, 2 runs (6 to 14 atoms): 9 to 17 s each on 16 vCPUs (AMD EPYC).", "structure search with the learned potential PET-MAD and D3 (228 atoms): 698 s on 16 vCPUs (AMD EPYC)."]}